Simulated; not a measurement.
{"formula": "Ag2ZnF8", "space_group": "P2_1/c", "property": "magnetic ground state among collinear orders", "method": {"name": "r²SCAN", "program": "dft", "known_error": "On insulators without a U in our tests, it told rightly whether a magnet has a net moment or is an antiferromagnet in 124 of 135, missed measured ordered moments by 0.4 μB on average, and gave an order to 9 of 22 that really have none. Its competing phases and elements may have used one too. Put on one zero, their energies agreed within 0.13 meV per atom in nine of ten, but about one magnetic run in fifty ended in another state."}, "notes": ["In our tests on oxides and fluorides of Cu or Ag that is beyond divalent, the gap in r²SCAN was typically 45 to 65% narrower than HSE06's, which may itself be too wide."], "structure": {"cell": {"a": 5.497, "b": 5.165, "c": 10.981, "beta": 108.86}, "sites": [["Ag", "4e", 0.359, 0.2246, 0.3254], ["Zn", "2a", 0, 0, 0], ["F", "4e", 0.0577, 0.1423, 0.1795], ["F", "4e", 0.1582, 0.1997, 0.4419], ["F", "4e", 0.3353, 0.6925, 0.5319], ["F", "4e", 0.4421, 0.7347, 0.2881]], "relaxed_in": "r²SCAN", "starting_structure": "a guess, made by putting other elements into another crystal's structure, and relaxing or resizing it with learned potentials"}, "values": {"magnetic_order": "none", "kind_of_order_is_decided_in_this_method": true, "net_moment_μB_per_formula_unit": 0.0}, "ground_state": {"method": "r²SCAN", "program": "dft", "energy_above_hull_meV_per_atom": 0}, "notes_on_the_results": {"notes": ["No moments survive from a start with parallel spins."]}}